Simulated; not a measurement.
{"property": "nucleation of a metal on a surface: a small cluster, flat against heaped", "metal": "Cu", "atoms": 5, "substrate": "α-cristobalite SiO₂(101) with 4.9 NH₂ per nm²", "series": ["Cu clusters on α-cristobalite SiO₂(101) with 4.9 NH₂ per nm², by the number of atoms", "Clusters of 5 atoms on α-cristobalite SiO₂(101) with 4.9 NH₂ per nm², by the metal", "Clusters of 5 Cu atoms, by the substrate"], "slab": "The slab was cut from the bulk crystal, with two sheets of tetrahedra. Its lowest layers are held at the bulk's places, and their cut bonds are capped with H. Its top was annealed with the learned potential PET-MAD-S 1.6, and r²SCAN+rVV10 then chose among several forms. Its cell has 120 atoms. Its top sheet keeps the crystal's tilts. So a structure in which the slab's atoms have moved far can count some of that gain as binding.", "method": "Plane-wave PAW DFT, with a dipole correction, a 2×2 k-mesh and 0.03 eV of Gaussian smearing, from which the energies are extrapolated to none. r²SCAN+rVV10 (cutoff 570 eV) chose the structures. PBEsol (510 eV) and rev-vdW-DF2 (510 eV) relaxed those again wherever they give a value, with no wider search. All are on r²SCAN+rVV10's lattice. In the DFT code each final energy had a search for lower electronic states with collinear spins, which doesn't try every magnetic order. There is no spin–orbit, zero-point or thermal term, and no vibrations were calculated. The free atom is in each method's lowest state, which needn't be the real atom's.", "search": "The learned potentials PET-MAD-S v1.6.0 and PET-OMat-S v1.0.0 (with D3) and a third one relaxed 502 random, grown and altered starts, and any that split or came within 4.3 Å of its periodic image was dropped. r²SCAN+rVV10 at 450 eV on a 1×1 k-mesh shifted off Γ began to relax 18 of their low structures, and went on with 8, of which 4 had the full settings. A potential also chose some of the relaxations' steps, but every structure here ends on DFT's own forces (at most 0.06 eV/Å, or 0.08 in the other relaxed methods).", "definitions": "A cluster is heaped if an atom sits on top of others, or stands over 1.2 Å above one and clearly further from the slab, so an upright one counts. Any other is called flat, and can be tilted, puckered or even three-dimensional. Either may be a saddle. One under which a bond of the slab has parted counts apart, as reacted. Reactions, alloying and defects weren't searched for. But for their difference, the energies are of the lower of flat and heaped, and a positive binding is a gain.", "known_errors": "This method missed our own marks against measurements. In r²SCAN+rVV10, dimers' binding on metals had a median error of 47% (0.09 eV; always guessing the measured median gives 34%), too strong in 6 of 14, with the right sign in 10 of 11 changes over 0.1 eV. Lone atoms' binding, nearly all on metals, had a median error of 26% (0.53 eV; always guessing the measured median gives 15%), too strong in 21 of 26, with the right sign in 48 of 62 changes over 0.1 eV. Whether the flat cluster of six is the lower gave the observed wetting in 50 of 59 pairs, and wrongly said 'wets' in 9 and 'does not wet' in 0, while guessing that metals alone are wetted gets 50. No nitride, silica or passivated face was among these. A search of twice the effort from another seed, on 25 random pairs of this sort, ended over 0.1 eV lower for 8 of 129 structures and as much higher for 1 (by at most 1.2 eV, or 11% of that one's binding against free atoms). It found 6 forms that the first hadn't, and missed 3. With a denser mesh (and a metal one layer thicker) or a wider sheet, the binding per atom of 12 clusters of four against free atoms moved by at most 0.09 eV (2%). Heaped less flat moved by at most 0.11 eV (10% of its mean size), but for one case whose new search missed the lowest heap, by 2.0 eV.", "doubts": ["Some of these results are doubtful; see the notes after them."], "note": "Its flat form's atoms differ in height by 0.9 Å, so that form isn't a level layer.", "energies_eV": {"heaped less flat, for the whole cluster (positive if flat is lower)": {"r²SCAN+rVV10": -0.58, "PBEsol": -0.54, "rev-vdW-DF2": -0.23}, "binding per atom, against lone adatoms": {"r²SCAN+rVV10": 1.34, "PBEsol": 1.33, "rev-vdW-DF2": 1.29}, "binding of the last atom, against a lone adatom": {"r²SCAN+rVV10": 1.6, "PBEsol": 1.59, "rev-vdW-DF2": 1.41}, "energy per atom over the bulk metal": {"r²SCAN+rVV10": 1.73, "PBEsol": 1.69, "rev-vdW-DF2": 1.53}, "binding per atom, against free atoms": {"r²SCAN+rVV10": 2.4, "PBEsol": 2.38, "rev-vdW-DF2": 2.07}, "binding against two clusters, of 3 and 2 atoms": {"r²SCAN+rVV10": 1.46, "PBEsol": 1.54, "rev-vdW-DF2": 1.14}}, "agreement_on_the_sign": {"heaped less flat, for the whole cluster (positive if flat is lower)": "all 3 methods agree", "binding per atom, against lone adatoms": "all 3 methods agree"}, "structures_in_r²SCAN+rVV10": {"surface_cell_ang": [[12.86, 0.0], [-2.05, 12.69]], "flat": {"shape": "planar", "raised_atoms": 0, "distances_between_neighbours_ang": [2.29, 2.29, 2.3, 2.31, 2.35, 2.36, 2.57], "each_atom's_nearest_in_the_slab_ang": ["H 2.51", "N 2.04", "N 2.01", "H 2.73", "H 2.60"], "heights_over_the_clean_slab's_highest_atom_but_H_ang": [1.92, 1.05, 1.06, 1.95, 1.83], "largest_move_of_a_slab_atom_but_H_ang": 0.47, "bader_charge_e": -0.09, "atoms'_Hirshfeld_moments_muB": [0.1, 0.1, 0.1, 0.3, 0.3], "moment_of_the_cell_muB": 1.0, "highest_filled_and_lowest_empty_level_on_the_mesh_from_the_vacuum_eV": [-3.6, -2.96], "binding_within_the_cluster_lifted_off_and_frozen_eV": 9.2, "binding_of_that_frozen_cluster_to_the_slab_eV": 2.24, "distance_to_its_periodic_image_ang": 8.9, "atoms_from_its_middle_ang": ["Cu 0.37 0.45 0.36", "Cu 0.27 -1.69 -0.51", "Cu -1.71 -0.05 -0.50", "Cu -1.24 2.08 0.39", "Cu 2.31 -0.78 0.26"], "nearest_slab_atoms_ang": ["N -3.33 -0.72 -1.48", "N 0.20 -3.53 -1.39", "H -3.22 -1.73 -1.46", "H 2.13 1.39 -1.17", "H 0.87 -4.12 -0.91", "H -0.74 -3.91 -1.26", "H -4.23 -0.51 -1.04", "H -1.45 4.32 -1.17", "O -1.88 0.84 -3.10", "Si 0.54 -3.18 -3.07", "Si -3.19 -0.08 -3.10", "O 1.89 -2.30 -3.06", "O -0.76 -2.35 -3.53"]}, "heaped": {"shape": "three-dimensional", "raised_atoms": 2, "distances_between_neighbours_ang": [2.32, 2.34, 2.36, 2.37, 2.38, 2.41, 2.41, 2.42, 2.44], "each_atom's_nearest_in_the_slab_ang": ["N 4.16", "N 2.11", "N 2.05", "H 2.72", "N 2.01"], "heights_over_the_clean_slab's_highest_atom_but_H_ang": [2.77, 0.97, 0.96, 2.03, 0.68], "largest_move_of_a_slab_atom_but_H_ang": 0.51, "bader_charge_e": -0.14, "atoms'_Hirshfeld_moments_muB": [0.5, 0.1, 0.1, 0.1, 0.1], "moment_of_the_cell_muB": 1.0, "highest_filled_and_lowest_empty_level_on_the_mesh_from_the_vacuum_eV": [-3.12, -2.38], "binding_within_the_cluster_lifted_off_and_frozen_eV": 9.16, "binding_of_that_frozen_cluster_to_the_slab_eV": 2.86, "distance_to_its_periodic_image_ang": 9.1, "atoms_from_its_middle_ang": ["Cu 0.30 -0.31 1.29", "Cu 0.53 -1.85 -0.51", "Cu -1.22 -0.19 -0.52", "Cu -0.57 1.81 0.55", "Cu 0.96 0.53 -0.80"], "nearest_slab_atoms_ang": ["N 2.39 1.53 -1.81", "N -2.97 -0.93 -1.29", "N 0.56 -3.82 -1.26", "H -2.85 -1.93 -1.16", "H 2.17 2.52 -1.68", "H 3.30 1.37 -1.38", "H -0.37 -4.19 -1.06", "H 1.25 -4.35 -0.75", "H -3.81 -0.64 -0.80", "O -1.61 0.52 -3.07", "H -1.11 3.91 -1.10", "Si -2.89 -0.43 -2.96", "Si 0.85 -3.53 -2.95", "Si 2.37 0.99 -3.47", "O 2.23 -2.70 -2.98", "O 0.88 0.64 -3.99", "O -0.43 -2.71 -3.46"]}}, "lone_adatom": {"binding_against_the_free_atom_eV": {"r²SCAN+rVV10": 1.07, "PBEsol": 1.05, "rev-vdW-DF2": 0.78}, "in_r²SCAN+rVV10": {"each_atom's_nearest_in_the_slab_ang": ["N 2.06, N 2.07"], "heights_over_the_clean_slab's_highest_atom_but_H_ang": [0.45], "largest_move_of_a_slab_atom_but_H_ang": 0.19, "bader_charge_e": 0.01, "atoms'_Hirshfeld_moments_muB": [0.6], "moment_of_the_cell_muB": 1.0, "highest_filled_and_lowest_empty_level_on_the_mesh_from_the_vacuum_eV": [-2.31, -1.4]}}, "free_atom's_unpaired_electrons": {"r²SCAN+rVV10": 1.0, "PBEsol": 1.0, "rev-vdW-DF2": 1.0, "HSE06+D3(BJ)": 1.0}, "bulk_metal_cohesive_energy_eV": {"r²SCAN+rVV10": 4.14, "PBEsol": 4.08, "rev-vdW-DF2": 3.6}, "clean_slab_in_r²SCAN+rVV10": {"band_edges_from_the_vacuum_on_a_2x2_mesh_through_Gamma_eV": [-5.94, -0.5]}, "other_runs": "Those of the lone adatom, the clean slab and the other references are in this pair's record of two atoms, and each smaller cluster's in its own.", "notes_on_the_results": {"doubts": ["Under the flat cluster of 4, a slab atom over 4.5 Å away moved by 1.0 Å, so its energy may include a change of the surface itself.", "Under the heaped cluster of 4, a slab atom over 4.5 Å away moved by 1.0 Å, so its energy may include a change of the surface itself.", "Under the flat cluster, a slab atom over 4.5 Å away moved by 0.9 Å, so its energy may include a change of the surface itself.", "Under the heaped cluster, a slab atom over 4.5 Å away moved by 1.0 Å, so its energy may include a change of the surface itself."]}, "run_times": ["relaxations with a learned potential, and not DFT, 5 runs (125 atoms): 1 to 25 s each on one shared H100.", "search for a cluster's structures on the learned potential PET-MAD-S v1.6.0 (125 atoms): 1,437 s on 8 vCPUs (AMD EPYC).", "search for a cluster's structures on the learned potential PET-OMat-S v1.0.0 (125 atoms): 929 s on 8 vCPUs (AMD EPYC).", "r²SCAN+rVV10 points of a first look at a cluster, in the DFT code, 10 runs (125 atoms): 122 to 304 s each on 8 vCPUs (AMD EPYC, AMD EPYC 9755, Intel Xeon).", "r²SCAN+rVV10 points of a first look at a cluster (first steps chosen on PET-MAD-S v1.6.0, corrected to them), in the DFT code, 4 runs (125 atoms): 197 to 346 s each on 8 vCPUs (AMD EPYC 9755, Intel Xeon).", "r²SCAN+rVV10 points of a first look at a cluster (first steps chosen on PET-OMat-S v1.0.0, corrected to them), in the DFT code, 4 runs (125 atoms): 186 to 332 s each on 8 vCPUs (AMD EPYC, Intel Xeon).", "r²SCAN+rVV10 points that relax a cluster, in the DFT code, 6 runs (125 atoms): 122 to 565 s each on 8 vCPUs (AMD EPYC, AMD EPYC 9755, Intel Xeon).", "r²SCAN+rVV10 points that relax a cluster (first steps chosen on PET-MAD-S v1.6.0, corrected to them), in the DFT code (125 atoms): 226 s on 8 vCPUs (AMD EPYC 9755).", "r²SCAN+rVV10 points that relax a cluster (first steps chosen on PET-OMat-S v1.0.0, corrected to them), in the DFT code (125 atoms): 473 s on 8 vCPUs (AMD EPYC 9755).", "r²SCAN+rVV10 points that relax a cluster, with the search for lower states, in the DFT code, 4 runs (125 atoms): 272 to 362 s each on 16 vCPUs (AMD EPYC, Intel Xeon).", "PBEsol points that relax a cluster, with the search for lower states, in the DFT code, 2 runs (125 atoms): 269 to 625 s each on 16 vCPUs (AMD EPYC, AMD EPYC 9755).", "rev-vdW-DF2 points that relax a cluster, with the search for lower states, in the DFT code, 2 runs (125 atoms): 346 to 498 s each on 16 vCPUs (Intel Xeon, Intel Xeon 6975P-C).", "r²SCAN+rVV10 single points of a cluster lifted off its slab, with the search for lower states, in the DFT code, 2 runs (5 atoms): 158 to 271 s each on 8 vCPUs (AMD EPYC 9755, Intel Xeon)."]}